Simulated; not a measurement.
{"formula": "BaCm2F8", "space_group": "C2/m", "property": "magnetic ground state among collinear orders", "method": {"name": "r²SCAN", "program": "dft", "known_error": "On compounds of Ce, Yb and the actinides in our tests, it told rightly whether a magnet has a net moment or is an antiferromagnet in 29 of 41, and gave moments to 30 of 43 that have no magnetic order."}, "notes": ["The moments are spins alone, and a site's is that within a sphere whose radius is about 0.4 of its atom's shortest bond.", "The values with spin–orbit coupling rest on a further run, with no atom moved and the spins started along c. All the others leave it out.", "Nearly all the compounds of Cm from which the hull is built are copies of like elements' compounds, so a missing competing phase is likelier than usual.", "The gap of a halide in r²SCAN is typically 25 to 35% too narrow, by our tests.", "With spin–orbit coupling a gap in r²SCAN is usually too narrow, so it needn't be nearer the real one than the gap without."], "caution": "Some of these results are doubtful; see the notes after them.", "values": {"magnetic_order": "antiferromagnetic", "kind_of_order_is_decided_in_this_method": true, "net_moment_μB_per_formula_unit": 0.0, "site_moments_μB": {"Cm": [6.43, -6.43]}, "with_spin_orbit": {"sizes_of_spin_moments_μB": {"Cm": 6.26}}, "without_it_on_the_same_k_points": {"sizes_of_spin_moments_μB": {"Cm": 6.43}}, "list_of_orders": [{"order": "the ground state's order (spins opposed in all of the Cm–Cm pairs at 3.82 Å, all at 3.94 Å and all at 4.38 Å)", "energy_meV_per_magnetic_atom": -2.6}, {"order": "spins opposed in all of the Cm–Cm pairs at 3.82 Å, half at 3.94 Å and all at 4.38 Å", "energy_meV_per_magnetic_atom": -2.2}, {"order": "spins opposed in all of the Cm–Cm pairs at 3.82 Å, all at 3.94 Å and none at 4.38 Å", "energy_meV_per_magnetic_atom": -2.1}, {"order": "spins opposed in all of the Cm–Cm pairs at 3.82 Å, none at 3.94 Å and all at 4.38 Å", "energy_meV_per_magnetic_atom": -1.8}, {"order": "parallel spins", "energy_meV_per_magnetic_atom": 0}]}, "structure": {"cell": {"a": 7.21, "b": 10.801, "c": 4.376, "beta": 101.09}, "sites": [["Ba", "2a", 0, 0, 0], ["Cm", "4h", 0, 0.3233, 0.5], ["F", "4g", 0, 0.2501, 0], ["F", "4i", 0.3827, 0, 0.2088], ["F", "8j", 0.1864, 0.1367, 0.5639]], "relaxed_in": "r²SCAN", "starting_structure": "a guess, made by putting other elements into another crystal's structure, with its cell estimated from like compounds, by learned potentials and a fit to DFT's volumes"}, "ground_state": {"method": "r²SCAN", "program": "dft", "energy_above_hull_meV_per_atom": 20}, "notes_on_the_results": {"notes": ["By their coarse meshes of k-points, the list's energies can be several meV off.", "Spins are opposed in all of the Cm–Cm pairs at 3.82 Å and in all at 3.94 Å. The pairs that F bridges at over 140° are Cm–F–Cm at 4.38 Å (140°), all opposed.", "This is the lowest state found from 12 collinear starts. The list's distances and energies, per Cm, are from rougher runs with fewer k-points, on the structure relaxed from parallel spins. With the full k-points, and relaxed only where that promised a gain, this state lies 2.6 meV per Cm below parallel spins. Relaxing this order promised next to no gain, so its structure is the one to which the parallel start relaxed. The list leaves out further states, from −1.6 up."]}}